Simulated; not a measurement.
{"formula": "YPtGeSi", "space_group": "Cmcm", "property": "plasma frequency and Fermi velocity", "method": {"name": "r²SCAN", "program": "The DFT code and BoltzTraP2 26.3.1", "known_error": "In our tests on 28 metals, its plasma frequencies missed the measured ones by 13% in the median and were mostly too high, most of all in the magnets Fe and FeSn, at 1.7 and 2.6 times the measured."}, "notes": ["BoltzTraP2 interpolated the bands from 1665 irreducible k-points. The sums over the Fermi surface are at 300 K, without spin–orbit coupling. The plasma frequency is Drude's, unscreened. All electrons are taken to have one mean free path λ, which isn't calculated. Correlations that make electrons heavier are left out."], "structure": {"cell": {"a": 4.135, "b": 17.066, "c": 4.261}, "sites": [["Y", "4c", 0, 0.1074, 0.25], ["Pt", "4c", 0, 0.3201, 0.25], ["Ge", "4c", 0, 0.4638, 0.25], ["Si", "4c", 0, 0.7479, 0.25]], "relaxed_in": "r²SCAN", "starting_structure": "a guess, made by putting other elements into another crystal's structure, and relaxing or resizing it with learned potentials"}, "values": {"plasma_frequency_eV": 4.61, "rms_fermi_velocity_1e5_m_per_s": 7.73, "resistivity_times_mean_free_path_1e-16_ohm_m2": 18.7, "lowest_plasma_frequency_eV": 3.56, "highest_plasma_frequency_eV": 5.43, "resistivity_times_mean_free_path_along_best_axis_1e-16_ohm_m2": 14.4, "resistivity_times_mean_free_path_along_worst_axis_1e-16_ohm_m2": 28.4}, "ground_state": {"method": "r²SCAN", "program": "dft", "energy_above_hull_meV_per_atom": 0, "magnetic_order": "none"}, "notes_on_the_results": {"notes": ["The plasma frequency is 5.43 eV along a, 4.66 along c and 3.56 along b, with a root mean square of 4.61. On their own k-mesh, these sums have 0.26 states per eV and atom at the Fermi level.", "The resistivity times λ is 14.4 × 10⁻¹⁶ Ω m² along a, 18.0 along c and 28.4 along b, with a harmonic mean of 18.7."]}, "run_times": {"this_property": ["r²SCAN single point with band energies (8 atoms, 320 k-points, bands at 108 k-points): 20 s on 4 vCPUs (AMD EPYC).", "r²SCAN single point with band energies, 6 runs (8 atoms, 320 k-points): from 13 s (bands at 265 k-points) to 29 s (bands at 1,665 k-points) on 16 vCPUs (AMD EPYC), summing to 1.9 min.", "BoltzTraP2, band interpolation and Boltzmann transport, 4 runs (8 atoms, 5 bands): from 4 s (108 irreducible k-points) to 18 s (1,665 irreducible k-points) on 4 vCPUs (AMD EPYC), summing to 35 s.", "Together these used 34 vCPU-minutes."]}}